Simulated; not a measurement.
{"series": "Adsorption of the compounds MCl4 on β-Si₃N₄(10-10) with 4.5 NH₂ and 4.5 NH per nm², beyond DFT", "what_changes": "the central atom M", "about": "These values are gathered from the members' own records, and the series may have further members that aren't given here. A pair of members is compared in the methods that have both. The methods disagree on it if two put it in opposite orders, each by more than any stated margin, and it's otherwise too close to tell if one is within that margin. Signs are counted likewise. A percentage is null where the mean size is within the margin. Agreement between methods doesn't show that they're right.", "quantities": [{"quantity": "adsorption energy, in eV", "methods_and_checks": ["Plane-wave PAW DFT, with one adsorbate in a periodic slab's cell. A learned potential proposed the poses, r²SCAN+rVV10 relaxed the best, and the other functionals took its lowest structure, which they relaxed again on metals and left as it was elsewhere, so another form may be lower in them. Each value is for the lowest structure found in which the adsorbate stays whole, counted from the clean slab and the free adsorbate, and is negative for binding. A member that reacted in every start, or in effect in its lowest structure, is missing. Reactions weren't searched for and no barrier was calculated, so a member with no remark on a lower product may be only metastable too. Members can also differ in their cell, as each one's coverage shows, and unlike surfaces in their slab's thickness and in how fully they're ended. The methods beyond DFT are single points on r²SCAN+rVV10's structures. The RPA takes the whole slab and PBEsol's orbitals, and rSE adds renormalised single excitations. A CCSD(T)-corrected value is RPA+rSE's on the slab, or failing that r²SCAN+rVV10's, plus CCSD(T)'s difference from it on a capped cluster."], "members": [{"member": "SiCl4", "note": "0.8 per nm²; Si bonded to the surface's N at 1.93 Å; in r²SCAN+rVV10 its class is unchecked against measurements; in CCSD(T) its class is unchecked against measurements; a value beyond DFT has a doubt", "CCSD(T)-corrected": -0.73, "RPA+rSE": -0.77, "RPA": -0.62, "r²SCAN+rVV10": -0.84, "rev-vdW-DF2": -0.74, "RPBE-D3": -0.67, "HSE06-D3": -1.04, "ωB97M-V": -0.94}, {"member": "HfCl4", "note": "0.8 per nm²; Hf bonded to the surface's N at 2.30 Å, hydrogen-bonded; in r²SCAN+rVV10 its class is unchecked against measurements; in CCSD(T) its class is unchecked against measurements", "CCSD(T)-corrected": -2.15, "RPA+rSE": -2.12, "RPA": -1.99, "r²SCAN+rVV10": -2.13, "rev-vdW-DF2": -1.86, "RPBE-D3": -1.84, "HSE06-D3": -2.34, "ωB97M-V": -2.27}], "agreement": {"margin": 0.05, "all methods": {"on_each_member's_sign": {"agree": 2, "disagree": 0}, "on_each_pair's_order": {"agree": 1, "disagree": 0}}, "RPA+rSE against CCSD(T)-corrected": {"on_each_member's_sign": {"agree": 2, "disagree": 0}, "on_each_pair's_order": {"agree": 1, "disagree": 0}, "mean_difference": -0.005, "mean_absolute_difference_as_percent_of_the_mean_size": 2.4, "mean_absolute_difference_in_changes_between_members_as_percent_of_their_mean_size": 4.9}, "RPA against CCSD(T)-corrected": {"on_each_member's_sign": {"agree": 2, "disagree": 0}, "on_each_pair's_order": {"agree": 1, "disagree": 0}, "mean_difference": 0.135, "mean_absolute_difference_as_percent_of_the_mean_size": 9.4, "mean_absolute_difference_in_changes_between_members_as_percent_of_their_mean_size": 3.5}, "r²SCAN+rVV10 against CCSD(T)-corrected": {"on_each_member's_sign": {"agree": 2, "disagree": 0}, "on_each_pair's_order": {"agree": 1, "disagree": 0}, "mean_difference": -0.045, "mean_absolute_difference_as_percent_of_the_mean_size": 4.5, "mean_absolute_difference_in_changes_between_members_as_percent_of_their_mean_size": 9.2}, "rev-vdW-DF2 against CCSD(T)-corrected": {"on_each_member's_sign": {"agree": 2, "disagree": 0}, "on_each_pair's_order": {"agree": 1, "disagree": 0}, "mean_difference": 0.14, "mean_absolute_difference_as_percent_of_the_mean_size": 10.4, "mean_absolute_difference_in_changes_between_members_as_percent_of_their_mean_size": 21.1}, "RPBE-D3 against CCSD(T)-corrected": {"on_each_member's_sign": {"agree": 2, "disagree": 0}, "on_each_pair's_order": {"agree": 1, "disagree": 0}, "mean_difference": 0.185, "mean_absolute_difference_as_percent_of_the_mean_size": 12.8, "mean_absolute_difference_in_changes_between_members_as_percent_of_their_mean_size": 17.6}, "HSE06-D3 against CCSD(T)-corrected": {"on_each_member's_sign": {"agree": 2, "disagree": 0}, "on_each_pair's_order": {"agree": 1, "disagree": 0}, "mean_difference": -0.25, "mean_absolute_difference_as_percent_of_the_mean_size": 17.4, "mean_absolute_difference_in_changes_between_members_as_percent_of_their_mean_size": 8.5}, "ωB97M-V against CCSD(T)-corrected": {"on_each_member's_sign": {"agree": 2, "disagree": 0}, "on_each_pair's_order": {"agree": 1, "disagree": 0}, "mean_difference": -0.165, "mean_absolute_difference_as_percent_of_the_mean_size": 11.5, "mean_absolute_difference_in_changes_between_members_as_percent_of_their_mean_size": 6.3}}}]}